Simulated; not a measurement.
{"series": "The 180° wall on (010), with the tetragonal pattern reversed and the polar layers in register, which is locally Pbca, moving so that the threefold oxygens pass through the cations' plane, into the next tetrahedron along c, in Hf₀.₅Zr₀.₅O₂ (ordered, in planes that alternate along c), with Y in place of Hf, with a charge of −1, at (0, 0, 0) of the non-polar parent's cell", "what_changes": "the biaxial strain", "about": "These values are gathered from the members' own records, and the series may have further members that aren't given here. A pair of members is compared in the methods that have both. The methods disagree on it if two put it in opposite orders, each by more than any stated margin, and it's otherwise too close to tell if one is within that margin. Signs are counted likewise. A percentage is null where the mean size is within the margin. Agreement between methods doesn't show that they're right.", "quantities": [{"quantity": "the defect's binding energy to the wall, in eV", "methods_and_checks": ["Plane-wave PAW DFT at 0 K in the DFT code. The structures are r²SCAN+rVV10's, and the other methods are single points on those, scaled to their own lattices. No measured binding energy was found. In cells of 1.5 to 2.25 times the area, those of 54 cases in wurtzites changed on average by 7% of their mean size (one more took another form), three in PbTiO₃ by 27% and nine in HfO₂ by 23%."], "members": [{"member": "0%", "r²SCAN": 0.044, "PBEsol": 0.04, "LDA": 0.036, "HSE06": 0.045}, {"member": "+1%", "r²SCAN": 0.054, "PBEsol": 0.046, "LDA": 0.041, "HSE06": 0.055}]}, {"quantity": "the barrier of the step through the defect, as the mean of its two directions, less the clean wall's, in eV", "methods_and_checks": ["Plane-wave PAW DFT at 0 K in the DFT code. The structures are r²SCAN+rVV10's, and the other methods are single points on those, scaled to their own lattices. These barriers are for a periodic cell, and none has been checked against a measurement. In AlN eight defects' effects on one changed by 100% of their mean size, on average, in a cell of twice the area."], "members": [{"member": "0%", "r²SCAN+rVV10": 0.103, "r²SCAN": 0.122, "PBEsol": 0.101, "LDA": 0.078, "HSE06": 0.13}, {"member": "+1%", "r²SCAN+rVV10": 0.091, "r²SCAN": 0.108, "PBEsol": 0.09, "LDA": 0.07, "HSE06": 0.115}], "agreement": {"margin": 0.02, "all methods": {"on_each_member's_sign": {"agree": 2, "disagree": 0}, "on_each_pair's_order": {"agree": 0, "disagree": 0, "too_close_to_tell": 1}}, "r²SCAN against r²SCAN+rVV10": {"on_each_member's_sign": {"agree": 2, "disagree": 0}, "on_each_pair's_order": {"agree": 0, "disagree": 0, "too_close_to_tell": 1}, "mean_difference": 0.018, "mean_absolute_difference_as_percent_of_the_mean_size": 18.6, "mean_absolute_difference_in_changes_between_members_as_percent_of_their_mean_size": null}, "PBEsol against r²SCAN+rVV10": {"on_each_member's_sign": {"agree": 2, "disagree": 0}, "on_each_pair's_order": {"agree": 0, "disagree": 0, "too_close_to_tell": 1}, "mean_difference": -0.0015, "mean_absolute_difference_as_percent_of_the_mean_size": 1.5, "mean_absolute_difference_in_changes_between_members_as_percent_of_their_mean_size": null}, "LDA against r²SCAN+rVV10": {"on_each_member's_sign": {"agree": 2, "disagree": 0}, "on_each_pair's_order": {"agree": 0, "disagree": 0, "too_close_to_tell": 1}, "mean_difference": -0.023, "mean_absolute_difference_as_percent_of_the_mean_size": 23.7, "mean_absolute_difference_in_changes_between_members_as_percent_of_their_mean_size": null}, "HSE06 against r²SCAN+rVV10": {"on_each_member's_sign": {"agree": 2, "disagree": 0}, "on_each_pair's_order": {"agree": 0, "disagree": 0, "too_close_to_tell": 1}, "mean_difference": 0.0255, "mean_absolute_difference_as_percent_of_the_mean_size": 26.3, "mean_absolute_difference_in_changes_between_members_as_percent_of_their_mean_size": null}}}, {"quantity": "the highest climb to pass the defect, in the harder direction, less the clean wall's barrier, in eV", "methods_and_checks": ["Plane-wave PAW DFT at 0 K in the DFT code. The structures are r²SCAN+rVV10's, and the other methods are single points on those, scaled to their own lattices. These barriers are for a periodic cell, and none has been checked against a measurement. In AlN eight defects' effects on one changed by 100% of their mean size, on average, in a cell of twice the area."], "members": [{"member": "0%", "r²SCAN+rVV10": 0.124, "r²SCAN": 0.139, "PBEsol": 0.121, "LDA": 0.103, "HSE06": 0.143}, {"member": "+1%", "r²SCAN+rVV10": 0.106, "r²SCAN": 0.117, "PBEsol": 0.103, "LDA": 0.093, "HSE06": 0.12}], "agreement": {"margin": 0.02, "all methods": {"on_each_member's_sign": {"agree": 2, "disagree": 0}, "on_each_pair's_order": {"agree": 0, "disagree": 0, "too_close_to_tell": 1}}, "r²SCAN against r²SCAN+rVV10": {"on_each_member's_sign": {"agree": 2, "disagree": 0}, "on_each_pair's_order": {"agree": 0, "disagree": 0, "too_close_to_tell": 1}, "mean_difference": 0.013, "mean_absolute_difference_as_percent_of_the_mean_size": 11.3, "mean_absolute_difference_in_changes_between_members_as_percent_of_their_mean_size": null}, "PBEsol against r²SCAN+rVV10": {"on_each_member's_sign": {"agree": 2, "disagree": 0}, "on_each_pair's_order": {"agree": 0, "disagree": 0, "too_close_to_tell": 1}, "mean_difference": -0.003, "mean_absolute_difference_as_percent_of_the_mean_size": 2.6, "mean_absolute_difference_in_changes_between_members_as_percent_of_their_mean_size": null}, "LDA against r²SCAN+rVV10": {"on_each_member's_sign": {"agree": 2, "disagree": 0}, "on_each_pair's_order": {"agree": 0, "disagree": 0, "too_close_to_tell": 1}, "mean_difference": -0.017, "mean_absolute_difference_as_percent_of_the_mean_size": 14.8, "mean_absolute_difference_in_changes_between_members_as_percent_of_their_mean_size": null}, "HSE06 against r²SCAN+rVV10": {"on_each_member's_sign": {"agree": 2, "disagree": 0}, "on_each_pair's_order": {"agree": 0, "disagree": 0, "too_close_to_tell": 1}, "mean_difference": 0.0165, "mean_absolute_difference_as_percent_of_the_mean_size": 14.3, "mean_absolute_difference_in_changes_between_members_as_percent_of_their_mean_size": null}}}]}